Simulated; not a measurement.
{"series": "On FeCl₂(10-14), one Fe atom takes 2 of a neutral base", "what_changes": "the ligand", "about": "These values are gathered from the members' own records, and the series may have further members that aren't given here. A pair of members is compared in the methods that have both. The methods disagree on it if two put it in opposite orders, each by more than any stated margin, and it's otherwise too close to tell if one is within that margin. Signs are counted likewise. A percentage is null where the mean size is within the margin. Agreement between methods doesn't show that they're right.", "quantities": [{"quantity": "the energy to take up the last ligand, in eV", "methods_and_checks": ["A model of a step in thermal atomic layer etching. Materials and reagents are varied systematically, so this pair needn't be a known or workable etch. Each value is the energy of its equation's right side less the left, so a large positive one is a very unfavourable step. What isn't in square brackets is a gas. Each gas is the one written molecule, though some would condense or form dimers, as those of Al and Ga do strongly. Plane-wave PAW DFT, with no zero-point terms. Learned potentials proposed the structures, r²SCAN+rVV10 converged them, and any other method is a single point on those. RPBE has no dispersion term, so can put a state that dispersion binds, as it does a large adsorbed molecule, far too high. This sort of step hasn't been checked against measurements on surfaces. With two or more ligands on the atom, one search alone can miss a far lower form. "], "members": [{"member": "CH₃CN", "note": "[Fe with 1 CH₃CN] + CH₃CN → [Fe with 2 CH₃CN]. With 2 CH₃CN, a form with a ligand on a neighbouring atom may lie lower. With 2 CH₃CN, 1 of the surface's own Cl has gone to a new site, and that state's energy includes this, on which the methods can differ much. HSE06-D3(BJ), RPBE and rev-vdW-DF2 are less sure here. Its own record lists a doubt.", "r²SCAN+rVV10": -0.75, "HSE06-D3(BJ)": -0.61}, {"member": "CO", "note": "[Fe with 1 CO] + CO → [Fe with 2 CO]. In r²SCAN+rVV10 another spin of the surface lies within 0.3 eV, which the other methods didn't calculate and may prefer. With 2 CO, a form with a ligand on a neighbouring atom may lie lower. With 2 CO, 1 of the surface's own Cl has gone to a new site, and that state's energy includes this, on which the methods can differ much. HSE06-D3(BJ), RPBE and rev-vdW-DF2 are less sure here. Its own record lists a doubt.", "r²SCAN+rVV10": -0.17, "HSE06-D3(BJ)": 0.38}, {"member": "NH₃", "note": "[Fe with 1 NH₃] + NH₃ → [Fe with 2 NH₃]. With 2 NH₃, a form with a ligand on a neighbouring atom may lie lower. With 2 NH₃, 1 of the surface's own Cl has gone to a new site, and that state's energy includes this, on which the methods can differ much. HSE06-D3(BJ), RPBE and rev-vdW-DF2 are less sure here. Its own record lists a doubt.", "r²SCAN+rVV10": -0.8, "HSE06-D3(BJ)": -0.71, "rev-vdW-DF2": -0.77, "RPBE": -0.3}, {"member": "PMe₃", "note": "[Fe with 1 PMe₃] + PMe₃ → [Fe with 2 PMe₃]. With 2 PMe₃, 2 of the surface's own Cl have gone to new sites, and that state's energy includes this, on which the methods can differ much. PMe₃ is trimethylphosphine. HSE06-D3(BJ), RPBE and rev-vdW-DF2 are less sure here. Its own record lists a doubt.", "r²SCAN+rVV10": -0.75, "HSE06-D3(BJ)": -0.82, "rev-vdW-DF2": -0.67, "RPBE": 0.39}, {"member": "py", "note": "[Fe with 1 py] + pyridine → [Fe with 2 py]. With 2 py, a form with a ligand on a neighbouring atom may lie lower. With 2 py, the Fe atom has moved 2.1 Å from its site, and is already partly removed. py is pyridine. HSE06-D3(BJ), RPBE and rev-vdW-DF2 are less sure here. Its own record lists a doubt.", "r²SCAN+rVV10": -0.56, "HSE06-D3(BJ)": -0.42, "rev-vdW-DF2": -0.71, "RPBE": -0.09}]}, {"quantity": "the energy for the atom to leave with its ligands, in eV", "methods_and_checks": ["A model of a step in thermal atomic layer etching. Materials and reagents are varied systematically, so this pair needn't be a known or workable etch. Each value is the energy of its equation's right side less the left, so a large positive one is a very unfavourable step. What isn't in square brackets is a gas. Each gas is the one written molecule, though some would condense or form dimers, as those of Al and Ga do strongly. Plane-wave PAW DFT, with no zero-point terms. Learned potentials proposed the structures, r²SCAN+rVV10 converged them, and any other method is a single point on those. RPBE has no dispersion term, so can put a state that dispersion binds, as it does a large adsorbed molecule, far too high. This sort of step hasn't been checked against measurements on surfaces. With two or more ligands on the atom, one search alone can miss a far lower form. "], "members": [{"member": "CH₃CN", "note": "[Fe with 2 CH₃CN] → [vacancy] + FeCl₂(CH₃CN)₂. With 2 CH₃CN, a form with a ligand on a neighbouring atom may lie lower. With 2 CH₃CN, 1 of the surface's own Cl has gone to a new site, and that state's energy includes this, on which the methods can differ much. HSE06-D3(BJ), RPBE and rev-vdW-DF2 are less sure here. Its own record lists a doubt.", "r²SCAN+rVV10": 2.03, "HSE06-D3(BJ)": 3.25, "rev-vdW-DF2": 0.99}, {"member": "CO", "note": "[Fe with 2 CO] → [vacancy] + FeCl₂(CO)₂. With 2 CO, a form with a ligand on a neighbouring atom may lie lower. In r²SCAN+rVV10 another spin of the surface lies within 0.3 eV, which the other methods didn't calculate and may prefer. With 2 CO, 1 of the surface's own Cl has gone to a new site, and that state's energy includes this, on which the methods can differ much. HSE06-D3(BJ), RPBE and rev-vdW-DF2 are less sure here. Its own record lists a doubt.", "r²SCAN+rVV10": 1.36, "HSE06-D3(BJ)": 2.35}, {"member": "NH₃", "note": "[Fe with 2 NH₃] → [vacancy] + FeCl₂(NH₃)₂. With 2 NH₃, a form with a ligand on a neighbouring atom may lie lower. With 2 NH₃, 1 of the surface's own Cl has gone to a new site, and that state's energy includes this, on which the methods can differ much. HSE06-D3(BJ), RPBE and rev-vdW-DF2 are less sure here. Its own record lists a doubt.", "r²SCAN+rVV10": 2.12, "HSE06-D3(BJ)": 3.21, "rev-vdW-DF2": 1.3, "RPBE": -0.38}, {"member": "PMe₃", "note": "[Fe with 2 PMe₃] → [vacancy] + FeCl₂(PMe₃)₂. With 2 PMe₃, 2 of the surface's own Cl have gone to new sites, and that state's energy includes this, on which the methods can differ much. HSE06-D3(BJ), RPBE and rev-vdW-DF2 are less sure here. Its own record lists a doubt.", "r²SCAN+rVV10": 1.71, "HSE06-D3(BJ)": 3.13, "rev-vdW-DF2": 0.79, "RPBE": -1.49}, {"member": "py", "note": "[Fe with 2 py] → [vacancy] + FeCl₂(py)₂. With 2 py, a form with a ligand on a neighbouring atom may lie lower. With 2 py, the Fe atom has moved 2.1 Å from its site, and is already partly removed. HSE06-D3(BJ), RPBE and rev-vdW-DF2 are less sure here. Its own record lists a doubt.", "r²SCAN+rVV10": 1.57, "HSE06-D3(BJ)": 2.78, "rev-vdW-DF2": 0.89, "RPBE": -0.87}]}, {"quantity": "the energy of the whole removal from this site, in eV", "methods_and_checks": ["A model of a step in thermal atomic layer etching. Materials and reagents are varied systematically, so this pair needn't be a known or workable etch. Each value is the energy of its equation's right side less the left, so a large positive one is a very unfavourable step. What isn't in square brackets is a gas. Each gas is the one written molecule, though some would condense or form dimers, as those of Al and Ga do strongly. Plane-wave PAW DFT, with no zero-point terms. Learned potentials proposed the structures, r²SCAN+rVV10 converged them, and any other method is a single point on those. RPBE has no dispersion term, so can put a state that dispersion binds, as it does a large adsorbed molecule, far too high. This sort of step hasn't been checked against measurements on surfaces. With two or more ligands on the atom, one search alone can miss a far lower form. "], "members": [{"member": "CH₃CN", "note": "[surface] + 2 CH₃CN → [vacancy] + FeCl₂(CH₃CN)₂. HSE06-D3(BJ), RPBE and rev-vdW-DF2 are less sure here. Its own record lists a doubt.", "r²SCAN+rVV10": 0.46, "HSE06-D3(BJ)": 1.86, "rev-vdW-DF2": -0.27, "RPBE": -1.07}, {"member": "CO", "note": "[surface] + 2 CO → [vacancy] + FeCl₂(CO)₂. HSE06-D3(BJ), RPBE and rev-vdW-DF2 are less sure here. Its own record lists a doubt.", "HSE06-D3(BJ)": 2.31, "rev-vdW-DF2": -0.35, "RPBE": -1.16}, {"member": "NH₃", "note": "[surface] + 2 NH₃ → [vacancy] + FeCl₂(NH₃)₂. HSE06-D3(BJ), RPBE and rev-vdW-DF2 are less sure here. Its own record lists a doubt.", "r²SCAN+rVV10": 0.23, "HSE06-D3(BJ)": 1.46, "rev-vdW-DF2": -0.42, "RPBE": -1.26}, {"member": "PMe₃", "note": "[surface] + 2 PMe₃ → [vacancy] + FeCl₂(PMe₃)₂. HSE06-D3(BJ), RPBE and rev-vdW-DF2 are less sure here. Its own record lists a doubt.", "r²SCAN+rVV10": -0.39, "HSE06-D3(BJ)": 0.92, "RPBE": -1.66}, {"member": "py", "note": "[surface] + 2 pyridine → [vacancy] + FeCl₂(py)₂. HSE06-D3(BJ), RPBE and rev-vdW-DF2 are less sure here. Its own record lists a doubt.", "r²SCAN+rVV10": -0.23, "HSE06-D3(BJ)": 1.13, "rev-vdW-DF2": -0.93, "RPBE": -1.46}]}, {"quantity": "the energy of the whole removal from the bulk crystal, in eV", "methods_and_checks": ["A model of a step in thermal atomic layer etching. Materials and reagents are varied systematically, so this pair needn't be a known or workable etch. Each value is the energy of its equation's right side less the left, so a large positive one is a very unfavourable step. What isn't in square brackets is a gas. Each gas is the one written molecule, though some would condense or form dimers, as those of Al and Ga do strongly. Plane-wave PAW DFT, with no zero-point terms. Learned potentials proposed the structures, r²SCAN+rVV10 converged them, and any other method is a single point on those. RPBE has no dispersion term, so can put a state that dispersion binds, as it does a large adsorbed molecule, far too high. This sort of step hasn't been checked against measurements on surfaces. With two or more ligands on the atom, one search alone can miss a far lower form. "], "members": [{"member": "CH₃CN", "note": "[Fe's share of the crystal] + 2 CH₃CN → FeCl₂(CH₃CN)₂. Its own record lists a doubt.", "r²SCAN+rVV10": 0.21, "rev-vdW-DF2": 0.1}, {"member": "CO", "note": "[Fe's share of the crystal] + 2 CO → FeCl₂(CO)₂. Its own record lists a doubt.", "r²SCAN+rVV10": 0.32, "HSE06-D3(BJ)": 1.02, "rev-vdW-DF2": 0.02, "RPBE": -0.66}, {"member": "NH₃", "note": "[Fe's share of the crystal] + 2 NH₃ → FeCl₂(NH₃)₂. Its own record lists a doubt.", "r²SCAN+rVV10": -0.02, "HSE06-D3(BJ)": 0.17, "rev-vdW-DF2": -0.05, "RPBE": -0.77}, {"member": "PMe₃", "note": "[Fe's share of the crystal] + 2 PMe₃ → FeCl₂(PMe₃)₂. Its own record lists a doubt.", "r²SCAN+rVV10": -0.64, "HSE06-D3(BJ)": -0.37, "rev-vdW-DF2": -0.73, "RPBE": -1.17}, {"member": "py", "note": "[Fe's share of the crystal] + 2 pyridine → FeCl₂(py)₂. Its own record lists a doubt.", "r²SCAN+rVV10": -0.49, "rev-vdW-DF2": -0.56, "RPBE": -0.97}]}]}